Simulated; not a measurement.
{"material": "MgRh", "structure_type": "space group Pm-3m", "space_group": "Pm-3m (221)", "method": "Plane-wave PAW DFT, on a perfect, fully ordered crystal. r²SCAN, PBEsol and RPBE each relaxed it at 0 K within its space group, and searched its primitive cell for a lower electronic or magnetic state. Each keeps its own lattice. The main method is r²SCAN, whose lattice and moments any further method takes, with no such search. Spin–orbit coupling is left out unless it's named. The values are thermal means at 295 K over the interpolated bands' Fermi surface, of both spins. ρλ is the resistivity times the mean free path if every state has the same path, and at equal specularity and reflection a lower one usually means that walls and grain boundaries cost less. Its mean is that of the mean conductivity. The ballistic conductance is per area of the named plane. Sheets are counted in the double-zone scheme where the space group sticks bands together. A separate HSE06 run did search for a lower state, and the doubts give its result. These values have no lab check of their own.", "conventional_cell_by_method": {"r²SCAN": {"a_A": 3.0904}, "PBEsol": {"a_A": 3.083}, "RPBE": {"a_A": 3.1528}}, "primitive_cell_in_r²SCAN": {"vectors_A": [[3.0904, 0.0, 0.0], [0.0, 3.0904, 0.0], [0.0, 0.0, 3.0904]], "fractional_sites": [["Mg", 0.0, 0.0, 0.0], ["Rh", 0.5, 0.5, 0.5]]}, "by_method": {"r²SCAN": {"rho_lambda_1e-16_ohm_m2": 7.73, "ballistic_conductance_1e15_S_m2": {"(001)": 0.956, "(110)": 0.967, "(111)": 1.0, "mean over all planes": 0.971}, "area_of_both_spins_per_A2": 39.6, "mean_speed_1e5_m_s": 8.19, "states_per_eV_and_atom": 0.449}, "PBEsol": {"rho_lambda_1e-16_ohm_m2": 7.61, "ballistic_conductance_1e15_S_m2": {"(001)": 0.971, "(110)": 0.982, "(111)": 1.02, "mean over all planes": 0.986}, "area_of_both_spins_per_A2": 40.2, "mean_speed_1e5_m_s": 7.62, "states_per_eV_and_atom": 0.54}, "RPBE": {"rho_lambda_1e-16_ohm_m2": 8.08, "ballistic_conductance_1e15_S_m2": {"(001)": 0.917, "(110)": 0.925, "(111)": 0.956, "mean over all planes": 0.929}, "area_of_both_spins_per_A2": 37.9, "mean_speed_1e5_m_s": 7.25, "states_per_eV_and_atom": 0.531}, "r²SCAN with spin–orbit coupling": {"rho_lambda_1e-16_ohm_m2": 7.77, "ballistic_conductance_1e15_S_m2": {"(001)": 0.954, "(110)": 0.96, "(111)": 0.993, "mean over all planes": 0.965}, "area_of_both_spins_per_A2": 39.3, "mean_speed_1e5_m_s": 8.07, "states_per_eV_and_atom": 0.452}, "LAK": {"rho_lambda_1e-16_ohm_m2": 7.73, "ballistic_conductance_1e15_S_m2": {"(001)": 0.96, "(110)": 0.966, "(111)": 0.998, "mean over all planes": 0.971}, "area_of_both_spins_per_A2": 39.6, "mean_speed_1e5_m_s": 8.24, "states_per_eV_and_atom": 0.445}, "TASK": {"rho_lambda_1e-16_ohm_m2": 7.72, "ballistic_conductance_1e15_S_m2": {"(001)": 0.951, "(110)": 0.969, "(111)": 1.01, "mean over all planes": 0.972}, "area_of_both_spins_per_A2": 39.6, "mean_speed_1e5_m_s": 8.89, "states_per_eV_and_atom": 0.415}, "HSE06": {"rho_lambda_1e-16_ohm_m2": 7.85, "ballistic_conductance_1e15_S_m2": {"(001)": 0.945, "(110)": 0.948, "(111)": 0.981, "mean over all planes": 0.955}, "area_of_both_spins_per_A2": 38.9, "mean_speed_1e5_m_s": 9.73, "states_per_eV_and_atom": 0.371}}, "mean_rho_lambda": {"range_across_methods_as_percent_of_their_mean": 6.0, "over_copper's_in_the_same_functional": {"r²SCAN": 1.18, "PBEsol": 1.17, "RPBE": 1.17, "r²SCAN with spin–orbit coupling": 1.18, "LAK": 1.17, "TASK": 1.17, "HSE06": 1.19}}, "sheets_in_r²SCAN_at_0_K_with_at_least_1_percent_of_the_area": [{"copies": 1, "form": "open", "percent_of_the_area": 58.0, "mean_speed_1e5_m_s": 8.75}, {"copies": 1, "form": "open", "percent_of_the_area": 35.0, "mean_speed_1e5_m_s": 7.44}, {"copies": 1, "form": "closed, around holes", "percent_of_the_area": 7.2, "mean_speed_1e5_m_s": 6.96}], "percent_of_the_projected_states_within_0.1_eV_of_the_Fermi_level_in_r²SCAN": {"Mg s": 14, "Mg p": 5, "Rh s": 8, "Rh p": 8, "Rh d": 65}, "notes_on_the_results": {"doubts": ["In HSE06 the program warned of a possible lower state, with a gap or unpaired spins, though true metals can get that warning too. A search of the primitive cell found none."]}, "run_times": ["r²SCAN relaxation of the crystal, with a search for lower electronic states, in the DFT code (2 atoms): 21 s on 32 vCPUs (AMD EPYC 9755).", "PBEsol relaxation of the crystal, with a search for lower electronic states, in the DFT code (2 atoms): 21 s on 32 vCPUs (AMD EPYC 9755).", "RPBE relaxation of the crystal, with a search for lower electronic states, in the DFT code (2 atoms): 23 s on 32 vCPUs (AMD EPYC).", "r²SCAN Fermi surface, in the DFT code (2 atoms): 26 s on 16 vCPUs (Intel Xeon).", "PBEsol Fermi surface, in the DFT code (2 atoms): 5 s on 16 vCPUs (Intel Xeon 6975P-C).", "RPBE Fermi surface, in the DFT code (2 atoms): 4 s on 16 vCPUs (AMD EPYC).", "r²SCAN with spin–orbit coupling Fermi surface, in the DFT code (2 atoms): 9 s on 16 vCPUs (Intel Xeon 6975P-C).", "LAK Fermi surface, in the DFT code (2 atoms): 6 s on 16 vCPUs (Intel Xeon 6975P-C).", "TASK Fermi surface, in the DFT code (2 atoms): 5 s on 16 vCPUs (Intel Xeon 6975P-C).", "HSE06 Fermi surface, in the DFT code (2 atoms): 8 s on 16 vCPUs (Intel Xeon 6975P-C).", "HSE06 Fermi surface after a search for lower electronic states, in the DFT code (2 atoms): 85 s on 16 vCPUs (Intel Xeon)."]}